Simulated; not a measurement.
{"material": "P-6m2 ZrTe(10-11) on P4₂/nmc HfO₂(100)", "family": "metals on semiconductors and insulators", "design": {"substrate": "HfO2 P4_2/nmc", "film": "ZrTe", "fit": 1}, "method": "One abrupt interface between two stoichiometric slabs in vacuum, at 0 K, with the film strained to the substrate. Indices are on the axes of each space group's standard setting. Each crystal was relaxed beforehand in r²SCAN+rVV10 in VASP. The learned potential PET-MAD ranked its faces and endings, and with D3 chose the arrangement, and but for magnetic metals and some other magnets set the film's thinning and inner displacements and each slab's far face, which DFT holds as they are. r²SCAN+rVV10 in our DFT code (PAW, 480 eV, dipole correction) relaxed up to 6 Å on each side of the interface, and the same atoms of each slab alone, for up to three pairs of endings. The values are those of the pair with the highest work of separation less the cost of its two cuts, which is the potential's less what the bare slabs gain in DFT. Band edges are those of the unstrained bulk crystals in HSE06, plus any spin–orbit shift from r²SCAN in VASP, lined up by the atoms' potentials in each slab's middle, and followed to the interface along any field there.", "check_against_measurements": {"summary": "The barriers were compared with published measurements on 249 pairs, whatever face was measured and with a pair's two barriers related by its measured gap, and were 0.45 eV off for electrons and 0.53 for holes (root mean square), with the largest misses on wide gaps. Their differences between two substrates under one metal beat predicting none, though for electrons only narrowly without the gaps of over 5 eV, but those between two metals on one substrate didn't: they were 0.44 eV off against 0.38, though 70% of those measured at 0.2 eV or more had the right sign. The works were compared with those of 62 pairs, mostly from liquid drops on ceramics or glass and then raised by 28% (the median by which the solid metals' calculated surface energies exceed their liquids' measured surface tensions), and were 0.76 J/m² too high on average, most of all on nitrides, SiC and diamond, and their differences were worse than predicting none (1.04 against 0.54 J/m²). The dipole is unchecked. Where two metals' barriers were calculated to differ by 0.65 eV or more, the measured difference was typically a third of that, so a ranking of metals is the calculation's, and may not hold in real contacts. The 25 electron barriers that were calculated at 0.6 eV or less, with 1.5 eV or more for holes, were 0.5 eV too low on average. About a fifth of the library was added after this comparison: most of its magnets, ordered alloys and semimetals, every crystal of over 24 atoms, and those with Pr, Nd or a noble gas. Eleven electron barriers with those metals, seven of them Cr's, were then 0.77 eV off, or 0.43 without Cr on BN, which was 2.2 eV too low. Three more were stopped unfinished.", "properties": {"electron barrier": {"bar": "missed, with an error in a change of substrate of 0.63 eV, against a bar of 0.40 and 1.31 for predicting no change", "least_change_taken_as_resolved": "0.65 eV"}, "hole barrier": {"bar": "missed, with an error in a change of substrate of 0.80 eV, against a bar of 0.40 and 1.71 for predicting no change", "least_change_taken_as_resolved": "0.8 eV"}}, "failed": {"a barrier's change between two metals on one substrate": "an error of 0.44 eV, against a bar of 0.40 and 0.38 for predicting no change", "work of separation": "an error in a change of 1.04 J/m², against a bar of 0.45 and 0.54 for predicting no change"}}, "known_limit": "Against measurements of liquid metals on crystals with a gap, this method's works of separation did worse than predicting no change. They are those of ideal, clean faces, and can be many times the measured ones, above all on diamond, SiC and nitrides.", "warnings": ["Nothing tests how far the two crystals would react in time, or whether this interface could be grown. Other faces, endings or oxygen contents can give very different values."], "substrate": {"formula": "HfO2", "space_group": "P4_2/nmc", "lattice_lengths_A": [3.564, 3.564, 5.152], "face": "(100)", "cells_in_the_ending": 1, "outer_planes_before_relaxing": "HfO₂, HfO₂ at 1.8 Å", "on_the_relaxed_bare_face": "each element's outermost atom lies at a depth of 0.0 Å for O and 0.3 Å for Hf", "hse06_gap_eV": 6.3, "r2scan_rvv10_gap_without_spin_orbit_coupling_eV": 5.16, "spin_orbit_coupling_included": true, "bare_ionisation_energy_eV": 7.19, "bare_electron_affinity_eV": 0.88}, "film": {"formula": "ZrTe", "space_group": "P-6m2", "lattice_lengths_A": [3.785, 3.785, 3.873], "face": "(10-11)", "cells_in_the_ending": 1, "outer_planes_before_relaxing": "Zr, Te at 0.4 Å, Zr at 2.5 Å, Te at 2.9 Å", "on_the_relaxed_bare_face": "each element's outermost atom lies at a depth of 0.0 Å for Te and 0.3 Å for Zr", "note": "The lattice lengths are the unstrained crystal's, and the bare levels the strained film's.", "bare_work_function_eV": 3.22}, "fit": "4 cells of ZrTe(10-11) on 4 of HfO₂(100), with [2-1-1-3] along [001], in 73.5 Å² and 172 atoms; the film is strained by +0.5% and −4.9% in the plane and +0.7% along its normal", "values": {"electron_barrier_eV": 1.42, "hole_barrier_eV": 4.89, "work_of_separation_J_per_m2": 1.9, "shortest_distance_across_A": 2.02, "interface_dipole_eV": 0.92}, "standard_errors": {}, "definitions": {"electron_barrier_eV": "The substrate's conduction edge less the Fermi level.", "hole_barrier_eV": "The Fermi level less the substrate's valence edge.", "work_of_separation_J_per_m2": "The energy to part the interface into two relaxed slabs, with the film still strained.", "shortest_distance_across_A": "The shortest distance between an atom of the substrate and one of the film.", "interface_dipole_eV": "How far joining raises the film's levels against the substrate's, from where a common vacuum level puts them."}, "search": ["the learned potential PET-MAD, with D3's dispersion, relaxed 32 placings, and has a work of separation of 1.94 J/m² for this one", "HfO₂ ends, before relaxing and in one cell of its face, in HfO₂, HfO₂ at 1.8 Å", "ZrTe ends, before relaxing and in one cell of its face, in Zr, Te at 0.4 Å, Zr at 2.5 Å, Te at 2.9 Å"], "other_endings": [], "bonding": "shortest distance across 2.02 Å (Zr–O, the film's atom first); contacts within 1.17 times their covalent radii and 0.7 Å of both atoms' shortest: Zr–O 8.2 per nm² at 2.02–2.56 Å, Zr–Hf 2.7 per nm² at 2.99–3.11 Å, Te–Hf 4.1 per nm² at 3.02–3.27 Å", "structure": {"cell_A": [[0.0, 5.152, 0.0], [-14.257, 0.0, 0.0], [0.0, 0.0, 44.8]], "symbols": "Hf O O Hf O O Hf O O Hf O O Hf O O Hf O O Hf O O Hf O O Hf O O Hf O O Hf O O Hf O O Hf O O Hf O O Hf O O Hf O O Hf O O Hf O O Hf O O Hf O O Hf O O Hf O O Hf O O Hf O O Hf O O Hf O O Hf O O Hf O O Hf O O Hf O O Hf O O Hf O O Hf O O Hf O O Hf O O Hf O O Hf O O Hf O O Hf O O Hf O O Hf O O Hf O O Hf O O Hf O O Te Zr Te Zr Te Zr Te Zr Te Zr Te Zr Te Zr Te Zr Te Zr Te Zr Te Zr Te Zr Te Zr Te Zr Te Zr Te Zr Te Zr Te Zr Te Zr Te Zr", "substrate_atoms": 132, "positions_from_the_learned_potential_A": [[-10.69, 2.05, 7.22], [-8.91, 0.91, 6.88], [-8.91, 3.34, 6.95], [-8.91, 4.68, 8.49], [-10.69, 0.69, 8.74], [-10.69, 3.31, 8.78], [-10.69, 2.52, 10.71], [-8.91, 1.57, 10.7], [-8.91, 4.14, 10.55], [-8.91, 0.0, 12.39], [-10.69, 1.04, 12.39], [-10.69, 3.61, 12.39], [-10.69, 2.58, 14.17], [-8.91, 1.54, 14.17], [-8.91, 4.11, 14.17], [-8.91, 0.0, 15.95], [-10.69, 1.04, 15.95], [-10.69, 3.61, 15.95], [-10.69, 2.58, 17.73], [-8.91, 1.54, 17.73], [-8.91, 4.11, 17.73], [-8.91, 0.0, 19.52], [-10.69, 1.04, 19.52], [-10.69, 3.61, 19.52], [-10.65, 2.55, 21.24], [-8.86, 1.56, 21.24], [-9.05, 4.13, 21.36], [-8.92, 4.88, 23.28], [-10.58, 1.01, 23.04], [-10.83, 3.6, 23.21], [-10.77, 2.26, 24.74], [-8.98, 1.08, 25.05], [-8.9, 3.67, 25.03], [-7.13, 2.05, 7.22], [-5.35, 0.91, 6.88], [-5.35, 3.34, 6.95], [-5.35, 4.68, 8.49], [-7.13, 0.69, 8.74], [-7.13, 3.31, 8.78], [-7.13, 2.52, 10.71], [-5.35, 1.57, 10.7], [-5.35, 4.14, 10.55], [-5.35, 0.0, 12.39], [-7.13, 1.04, 12.39], [-7.13, 3.61, 12.39], [-7.13, 2.58, 14.17], [-5.35, 1.54, 14.17], [-5.35, 4.11, 14.17], [-5.35, 0.0, 15.95], [-7.13, 1.04, 15.95], [-7.13, 3.61, 15.95], [-7.13, 2.58, 17.73], [-5.35, 1.54, 17.73], [-5.35, 4.11, 17.73], [-5.35, 0.0, 19.52], [-7.13, 1.04, 19.52], [-7.13, 3.61, 19.52], [-7.1, 2.51, 21.2], [-5.35, 1.45, 21.37], [-5.37, 4.03, 21.34], [-5.34, 4.88, 23.19], [-7.12, 0.84, 23.28], [-7.28, 3.45, 23.06], [-7.11, 2.29, 24.77], [-5.35, 1.07, 25.19], [-5.36, 3.52, 24.69], [-3.56, 2.05, 7.22], [-1.78, 0.91, 6.88], [-1.78, 3.34, 6.95], [-1.78, 4.68, 8.49], [-3.56, 0.69, 8.74], [-3.57, 3.31, 8.78], [-3.56, 2.52, 10.71], [-1.78, 1.57, 10.7], [-1.78, 4.14, 10.55], [-1.78, 0.0, 12.39], [-3.56, 1.04, 12.39], [-3.56, 3.61, 12.39], [-3.56, 2.58, 14.17], [-1.78, 1.54, 14.17], [-1.78, 4.11, 14.17], [-1.78, 0.0, 15.95], [-3.56, 1.04, 15.95], [-3.56, 3.61, 15.95], [-3.56, 2.58, 17.73], [-1.78, 1.54, 17.73], [-1.78, 4.11, 17.73], [-1.78, 0.0, 19.52], [-3.56, 1.04, 19.52], [-3.56, 3.61, 19.52], [-3.58, 2.52, 21.2], [-1.82, 1.6, 21.19], [-1.64, 4.16, 21.4], [-1.77, 4.83, 23.41], [-3.56, 0.84, 23.22], [-3.47, 3.49, 23.04], [-3.6, 2.27, 24.7], [-1.75, 1.09, 25.1], [-1.77, 3.49, 24.97], [-0.0, 2.05, 7.22], [-12.48, 0.91, 6.88], [-12.48, 3.34, 6.95], [-12.47, 4.68, 8.49], [-14.26, 0.69, 8.74], [-0.0, 3.31, 8.78], [-14.25, 2.52, 10.71], [-12.47, 1.57, 10.7], [-12.48, 4.14, 10.55], [-12.47, 0.0, 12.39], [0.0, 1.04, 12.39], [0.0, 3.61, 12.39], [0.0, 2.58, 14.17], [-12.47, 1.54, 14.17], [-12.47, 4.11, 14.17], [-12.47, 0.0, 15.95], [0.0, 1.04, 15.95], [0.0, 3.61, 15.95], [0.0, 2.58, 17.73], [-12.47, 1.54, 17.73], [-12.47, 4.11, 17.73], [-12.47, 0.0, 19.52], [0.0, 1.04, 19.52], [0.0, 3.61, 19.52], [-0.06, 2.58, 21.25], [-12.48, 1.44, 21.41], [-12.45, 4.0, 21.24], [-12.49, 5.14, 22.94], [-0.12, 0.97, 23.06], [-14.08, 3.58, 23.2], [-14.23, 2.23, 24.74], [-12.44, 1.05, 24.73], [-12.49, 3.42, 25.41], [-6.11, 1.94, 37.92], [-5.02, 4.45, 37.11], [-7.14, 4.68, 35.19], [-6.09, 2.11, 34.87], [-4.58, 3.43, 32.71], [-7.1, 4.72, 32.28], [-5.58, 0.9, 30.23], [-4.56, 3.49, 29.73], [-6.62, 3.5, 27.61], [-5.5, 0.95, 27.32], [-9.67, 0.65, 37.92], [-8.58, 3.16, 37.11], [-10.7, 3.39, 35.19], [-9.65, 0.82, 34.87], [-8.14, 2.14, 32.71], [-10.67, 3.43, 32.28], [-9.15, 4.79, 30.13], [-8.07, 2.22, 29.77], [-10.15, 2.28, 27.72], [-8.95, 4.97, 26.86], [-13.23, 4.51, 37.92], [-12.15, 1.88, 37.11], [-0.01, 2.1, 35.19], [-13.22, 4.69, 34.87], [-11.7, 0.85, 32.71], [-14.23, 2.15, 32.28], [-12.73, 3.5, 30.29], [-11.7, 0.94, 29.77], [-13.73, 0.95, 27.66], [-12.66, 3.58, 27.41], [-2.54, 3.22, 37.92], [-1.46, 0.59, 37.11], [-3.57, 0.81, 35.19], [-2.53, 3.4, 34.87], [-1.01, 4.72, 32.71], [-3.54, 0.86, 32.28], [-2.03, 2.2, 30.19], [-0.99, 4.79, 29.76], [-3.04, 4.77, 27.64], [-1.94, 2.26, 27.22]], "relaxed_positions_A": [[-10.69, 2.05, 7.22], [-8.91, 0.91, 6.88], [-8.91, 3.34, 6.95], [-8.91, 4.68, 8.49], [-10.69, 0.69, 8.74], [-10.69, 3.31, 8.78], [-10.69, 2.52, 10.71], [-8.91, 1.57, 10.7], [-8.91, 4.14, 10.55], [-8.91, 0.0, 12.39], [-10.69, 1.04, 12.39], [-10.69, 3.61, 12.39], [-10.69, 2.58, 14.17], [-8.91, 1.54, 14.17], [-8.91, 4.11, 14.17], [-8.91, 0.0, 15.95], [-10.69, 1.04, 15.95], [-10.69, 3.61, 15.95], [-10.69, 2.58, 17.73], [-8.91, 1.54, 17.73], [-8.91, 4.11, 17.73], [-8.91, 0.0, 19.52], [-10.69, 1.04, 19.52], [-10.69, 3.61, 19.52], [-10.64, 2.57, 21.28], [-8.87, 1.62, 21.15], [-9.05, 4.18, 21.36], [-8.91, 4.85, 23.32], [-10.56, 1.04, 22.99], [-10.83, 3.63, 23.22], [-10.79, 2.27, 24.75], [-9.05, 1.04, 25.02], [-8.87, 3.63, 25.04], [-7.13, 2.05, 7.22], [-5.35, 0.91, 6.88], [-5.35, 3.34, 6.95], [-5.35, 4.68, 8.49], [-7.13, 0.69, 8.74], [-7.13, 3.31, 8.78], [-7.13, 2.52, 10.71], [-5.35, 1.57, 10.7], [-5.35, 4.14, 10.55], [-5.35, 0.0, 12.39], [-7.13, 1.04, 12.39], [-7.13, 3.61, 12.39], [-7.13, 2.58, 14.17], [-5.35, 1.54, 14.17], [-5.35, 4.11, 14.17], [-5.35, 0.0, 15.95], [-7.13, 1.04, 15.95], [-7.13, 3.61, 15.95], [-7.13, 2.58, 17.73], [-5.35, 1.54, 17.73], [-5.35, 4.11, 17.73], [-5.35, 0.0, 19.52], [-7.13, 1.04, 19.52], [-7.13, 3.61, 19.52], [-7.1, 2.54, 21.24], [-5.35, 1.51, 21.3], [-5.37, 4.1, 21.34], [-5.33, 4.88, 23.26], [-7.14, 0.87, 23.23], [-7.27, 3.47, 23.07], [-7.13, 2.23, 24.81], [-5.3, 1.04, 25.08], [-5.38, 3.5, 24.71], [-3.56, 2.05, 7.22], [-1.78, 0.91, 6.88], [-1.78, 3.34, 6.95], [-1.78, 4.68, 8.49], [-3.56, 0.69, 8.74], [-3.57, 3.31, 8.78], [-3.56, 2.52, 10.71], [-1.78, 1.57, 10.7], [-1.78, 4.14, 10.55], [-1.78, 0.0, 12.39], [-3.56, 1.04, 12.39], [-3.56, 3.61, 12.39], [-3.56, 2.58, 14.17], [-1.78, 1.54, 14.17], [-1.78, 4.11, 14.17], [-1.78, 0.0, 15.95], [-3.56, 1.04, 15.95], [-3.56, 3.61, 15.95], [-3.56, 2.58, 17.73], [-1.78, 1.54, 17.73], [-1.78, 4.11, 17.73], [-1.78, 0.0, 19.52], [-3.56, 1.04, 19.52], [-3.56, 3.61, 19.52], [-3.58, 2.54, 21.25], [-1.81, 1.65, 21.12], [-1.64, 4.19, 21.39], [-1.77, 4.87, 23.44], [-3.54, 0.89, 23.13], [-3.49, 3.55, 23.06], [-3.62, 2.28, 24.7], [-1.74, 1.09, 25.07], [-1.77, 3.49, 24.94], [-0.0, 2.05, 7.22], [-12.48, 0.91, 6.88], [-12.48, 3.34, 6.95], [-12.47, 4.68, 8.49], [-14.26, 0.69, 8.74], [-0.0, 3.31, 8.78], [-14.25, 2.52, 10.71], [-12.47, 1.57, 10.7], [-12.48, 4.14, 10.55], [-12.47, 0.0, 12.39], [0.0, 1.04, 12.39], [0.0, 3.61, 12.39], [0.0, 2.58, 14.17], [-12.47, 1.54, 14.17], [-12.47, 4.11, 14.17], [-12.47, 0.0, 15.95], [0.0, 1.04, 15.95], [0.0, 3.61, 15.95], [0.0, 2.58, 17.73], [-12.47, 1.54, 17.73], [-12.47, 4.11, 17.73], [-12.47, 0.0, 19.52], [0.0, 1.04, 19.52], [0.0, 3.61, 19.52], [-0.07, 2.61, 21.3], [-12.48, 1.49, 21.38], [-12.45, 4.04, 21.23], [-12.49, 5.19, 22.93], [-0.14, 1.03, 23.01], [-14.06, 3.63, 23.2], [-14.23, 2.27, 24.76], [-12.43, 1.06, 24.69], [-12.47, 3.41, 25.42], [-6.16, 1.9, 37.93], [-5.07, 4.42, 37.13], [-7.19, 4.64, 35.21], [-6.14, 2.07, 34.88], [-4.63, 3.39, 32.73], [-7.15, 4.69, 32.3], [-5.62, 0.85, 30.22], [-4.58, 3.45, 29.75], [-6.66, 3.39, 27.69], [-5.66, 0.83, 27.23], [-9.72, 0.61, 37.93], [-8.64, 3.13, 37.13], [-10.75, 3.35, 35.21], [-9.71, 0.78, 34.88], [-8.19, 2.1, 32.73], [-10.72, 3.4, 32.3], [-9.19, 4.71, 30.16], [-8.13, 2.14, 29.8], [-10.17, 2.3, 27.71], [-8.85, 5.04, 26.84], [-13.29, 4.47, 37.93], [-12.2, 1.84, 37.13], [-0.06, 2.06, 35.21], [-13.27, 4.65, 34.88], [-11.76, 0.82, 32.73], [-14.28, 2.11, 32.3], [-12.78, 3.46, 30.31], [-11.73, 0.9, 29.77], [-13.77, 0.88, 27.69], [-12.77, 3.51, 27.42], [-2.59, 3.19, 37.93], [-1.51, 0.55, 37.13], [-3.62, 0.77, 35.21], [-2.58, 3.36, 34.88], [-1.06, 4.68, 32.73], [-3.59, 0.82, 32.3], [-2.07, 2.15, 30.2], [-1.05, 4.74, 29.77], [-3.08, 4.78, 27.63], [-1.93, 2.26, 27.18]], "largest_force_eV_per_A": 0.041}, "run_times": ["structure search with the learned potential PET-MAD and D3 (172 atoms): 335 s on 16 vCPUs (AMD EPYC).", "r²SCAN+rVV10 potentials and edges of a bulk crystal in our DFT code (6 atoms): 4 s on 16 vCPUs (AMD EPYC).", "HSE06 band edges of a bulk crystal in our DFT code (6 atoms): 7 s on 16 vCPUs (AMD EPYC).", "r²SCAN+rVV10 relaxation of a slab in our DFT code, 3 runs (40 to 172 atoms): 168 to 1,950 s each on 16 vCPUs (AMD EPYC, Intel Xeon).", "r²SCAN+rVV10 single point of a slab in our DFT code, 3 runs (40 to 172 atoms): 15 to 719 s each on 16 vCPUs (AMD EPYC, Intel Xeon)."]}